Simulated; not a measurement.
{"formula": "Ti10CuSn7", "space_group": "P-31m", "property": "orbital make-up of the electronic states", "method": {"name": "r²SCAN, with Löwdin's projections of the states", "program": "our DFT code", "known_error": "In our tests on 61 crystals, our DFT code and VASP agreed within 0.05 eV on a centre and 1 point on a share nine times in ten, but another choice of orbitals often changes a share by 10 to 60% of itself, and typically moves a centre by 0.1 eV, or by 0.3 for an early metal's d and 0.7 for a metal's p."}, "notes": ["Our DFT code projects the states on free atoms' orbitals, made orthogonal by Löwdin's method, and our own script averages over energy, so counts and shares are approximate.", "A shell's centre is the mean energy of the middle 80% of its filled states, over all its element's atoms, and its marks are the means around their 10% and 90% points. Its count includes its share of the bonds, so a formally empty shell has one too.", "Energies are from the Fermi level, and states are counted down to −12 eV, or −17 for Ti 3d, Sn 5s and Sn 5p. A shell may have gaps between its marks, so its centre is a mean and needn't be a level. Weight in a distant band can pull a mark far out, and the centre too.", "Densities of states are of both spins, and are converged to about 5%, except beside narrow peaks and in dips. Those at the Fermi level are averaged over about 0.1 eV, so beside a steep edge they take in its tail.", "The rest of the states lies in shells that aren't named, such as most elements' outer s, or in no orbital, as between the atoms. Most metals' empty p shells aren't projected on, so their neighbours' counts and shares take in part of that weight.", "These states are calculated without spin–orbit coupling, which would split Sn 5p."], "caution": "The crystal's structure or ground state is in some doubt; see the notes after the results.", "structure": {"cell": {"a": 8.256, "c": 5.593}, "sites": [["Ti", "2c", "1/3", "2/3", 0], ["Ti", "2d", "1/3", "2/3", 0.5], ["Ti", "6k", 0.2744, 0, 0.2385], ["Cu", "1a", 0, 0, 0], ["Sn", "1b", 0, 0, 0.5], ["Sn", "6k", 0.3855, 0, 0.7471]], "relaxed_in": "r²SCAN", "starting_structure": "a guess, made by putting other elements into another crystal's structure, and relaxing or resizing it with learned potentials"}, "values": {"filled_shells": {"Ti 3d": {"electrons_per_atom": 3.0, "centre_eV": -1.41, "lower_mark_eV": -4.3, "upper_mark_eV": -0.3}, "Cu 3d": {"electrons_per_atom": 9.7, "centre_eV": -3.36, "lower_mark_eV": -4.0, "upper_mark_eV": -2.2}, "Sn 5s": {"electrons_per_atom": 1.4, "centre_eV": -7.92, "lower_mark_eV": -9.6, "upper_mark_eV": -4.5}, "Sn 5p": {"electrons_per_atom": 3.1, "centre_eV": -2.94, "lower_mark_eV": -5.8, "upper_mark_eV": -1.1}}, "states_at_the_fermi_level_per_eV_per_atom": 0.67, "mean_states_per_eV_per_atom_in_ranges_from_the_fermi_level": {"−1.5 to 0 eV": 0.87, "−0.3 to 0 eV": 0.71, "0 to 0.3 eV": 0.69, "0 to 1.5 eV": 0.93}, "shares_at_the_fermi_level_percent": {"Ti 3d": 87, "Sn 5p": 5, "Cu 3d": 1, "the rest": 6}, "states_at_the_fermi_level_per_eV_per_atom_of_its_element": {"Ti 3d": 1.04, "Cu 3d": 0.14, "Sn 5s": 0.008, "Sn 5p": 0.092}}, "ground_state": {"method": "r²SCAN", "program": "our DFT code", "energy_above_hull_meV_per_atom": 0, "magnetic_order": "antiferromagnetic", "kind_of_order_is_decided_in_this_method": false}, "notes_on_the_results": {"notes": ["Within 1.5 eV of the Fermi level the density of states, per eV and atom and averaged over about 0.1 eV, is highest (1.67) at +1.45 eV. Within 1.5 eV of the Fermi level it is lowest (0.50) at +0.45 eV.", "The remaining notes are on the crystal's structure and ground state.", "The magnetic order is undecided, since the lowest states are too close to rank with confidence. DFT often gives a metal weak moments that the real one lacks, so this one's may not be real.", "In its magnetic order, a distortion shifts atoms by up to 0.01 Å, which is averaged out in the structure that is given."]}, "run_times": {"this_property": ["Our DFT code, r²SCAN single point with density of states (36 atoms, 100 k-points, 486-point k-mesh for the density of states, spin-polarised): 9.9 min on 16 vCPUs (AMD EPYC)."]}}